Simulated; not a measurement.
{"formula": "GaSbO3", "space_group": "Pcca", "property": "orbital make-up of the electronic states", "method": {"name": "r²SCAN, with Löwdin's projections of the states", "program": "our DFT code", "known_error": "In our tests on 61 crystals, our DFT code and VASP agreed within 0.05 eV on a centre and 1 point on a share nine times in ten, but another choice of orbitals often changes a share by 10 to 60% of itself, and typically moves a centre by 0.1 eV, or by 0.3 for an early metal's d and 0.7 for a metal's p."}, "notes": ["Our DFT code projects the states on free atoms' orbitals, made orthogonal by Löwdin's method, and our own script averages over energy, so counts and shares are approximate.", "A shell's centre is the mean energy of the middle 80% of its filled states, over all its element's atoms, and its marks are the means around their 10% and 90% points. Its count includes its share of the bonds, so a formally empty shell has one too.", "What a shell has below the lowest energy that is counted, as in the 2s bands of N, O and F, is left out, so its count can be short.", "Energies are from the valence-band top, and states are counted down to −12 eV, or −17 for Ga 4s and Sb 5s. A shell may have gaps between its marks, so its centre is a mean and needn't be a level. Weight in a distant band can pull a mark far out, and the centre too.", "The shares of the highest filled and the lowest empty state are means over any states that are degenerate with them. Those within 0.3 eV can differ, since a flatter band nearby can outweigh that state.", "The rest of the states lies in shells that aren't named, such as most elements' outer s, or in no orbital, as between the atoms.", "These states are calculated without spin–orbit coupling, which would split Sb 5p.", "The remaining notes are on the crystal's structure and ground state.", "The gap in r²SCAN is typically 20 to 30% too narrow, by our tests."], "structure": {"cell": {"a": 5.338, "b": 5.042, "c": 9.947}, "sites": [["Ga", "4d", 0.25, 0, 0.142], ["Sb", "4e", 0.25, 0.5, 0.3973], ["O", "4c", 0, 0.1274, 0.25], ["O", "8f", 0.0929, 0.2726, 0.5441]], "relaxed_in": "r²SCAN", "starting_structure": "a guess, made by putting other elements into another crystal's structure, and relaxing or resizing it with learned potentials"}, "values": {"filled_shells": {"Ga 4s": {"electrons_per_atom": 0.5, "centre_eV": -6.81, "lower_mark_eV": -9.0, "upper_mark_eV": -4.6}, "Ga 4p": {"electrons_per_atom": 0.8, "centre_eV": -4.63, "lower_mark_eV": -6.9, "upper_mark_eV": -2.5}, "Sb 5s": {"electrons_per_atom": 1.6, "centre_eV": -6.56, "lower_mark_eV": -9.6, "upper_mark_eV": -0.5}, "Sb 5p": {"electrons_per_atom": 1.5, "centre_eV": -4.3, "lower_mark_eV": -6.2, "upper_mark_eV": -1.0}, "O 2p": {"electrons_per_atom": 5.0, "centre_eV": -3.64, "lower_mark_eV": -7.0, "upper_mark_eV": -1.5}}, "shares_within_0.3_eV_of_the_valence_band_top_percent": {"O 2p": 62, "Sb 5s": 20, "Sb 5p": 14, "Ga 4p": 1, "the rest": 3}, "shares_within_0.3_eV_of_the_conduction_band_bottom_percent": {"Sb 5p": 61, "O 2p": 8, "Ga 4s": 8, "Ga 4p": 3, "the rest": 20}, "shares_of_the_highest_filled_state_percent": {"O 2p": 63, "Sb 5s": 22, "Sb 5p": 14, "the rest": 1}, "shares_of_the_lowest_empty_state_percent": {"Sb 5p": 63, "Ga 4s": 8, "O 2p": 5, "Ga 4p": 3, "the rest": 21}}, "ground_state": {"method": "r²SCAN", "program": "our DFT code", "energy_above_hull_meV_per_atom": 66, "magnetic_order": "none"}, "run_times": {"this_property": ["Our DFT code, r²SCAN single point with density of states (20 atoms, 75 k-points, 726-point k-mesh for the density of states): 24 s on 16 vCPUs (AMD EPYC)."]}}